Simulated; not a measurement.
{"series": "The (001) films of Al3Zr (D023) with both faces ending in Al that, as cut, lies 2.14 Å above the next layer, of Al and Zr", "what_changes": "the thickness", "about": "These values are gathered from the members' own records, and the series may have further members that aren't given here. A pair of members is compared in the methods that have both. The methods disagree on it if two put it in opposite orders, each by more than any stated margin, and it's otherwise too close to tell if one is within that margin. Signs are counted likewise. A percentage is null where the mean size is within the margin. Agreement between methods doesn't show that they're right.", "quantities": [{"quantity": "the ballistic conductance per area along [010], in 1/(fΩ m²)", "methods_and_checks": ["Plane-wave DFT in VASP, for perfect, free-standing cuts through the crystal, relaxed in r²SCAN in their shortest repeat, and scaled to each other method's lattice. PBEsol+SOC has spin–orbit coupling. Sizes are nominal. The ballistic conductance counts the open channels at 300 K, and isn't a resistivity. It hasn't been checked against measurements."], "members": [{"member": "1.08 nm, of Al8Zr2", "r²SCAN": 0.559, "PBEsol": 0.577, "RPBE": 0.561, "PBEsol+SOC": 0.575}, {"member": "1.94 nm, of Al14Zr4", "r²SCAN": 0.497, "PBEsol": 0.504, "RPBE": 0.494, "PBEsol+SOC": 0.498}, {"member": "2.80 nm, of Al20Zr6", "r²SCAN": 0.459, "PBEsol": 0.467, "RPBE": 0.458, "PBEsol+SOC": 0.464}, {"member": "3.66 nm, of Al26Zr8", "r²SCAN": 0.451, "PBEsol": 0.453, "RPBE": 0.446, "PBEsol+SOC": 0.448}, {"member": "5.38 nm, of Al38Zr12", "r²SCAN": 0.433, "PBEsol": 0.44, "RPBE": 0.43, "PBEsol+SOC": 0.437}], "agreement": {"margin": 0.01, "all methods": {"on_each_member's_sign": {"agree": 5, "disagree": 0}, "on_each_pair's_order": {"agree": 9, "disagree": 0, "too_close_to_tell": 1}}, "PBEsol against r²SCAN": {"on_each_member's_sign": {"agree": 5, "disagree": 0}, "on_each_pair's_order": {"agree": 9, "disagree": 0, "too_close_to_tell": 1}, "mean_difference": 0.0084, "mean_absolute_difference_as_percent_of_the_mean_size": 1.8, "mean_absolute_difference_in_changes_between_members_as_percent_of_their_mean_size": 11.1}, "RPBE against r²SCAN": {"on_each_member's_sign": {"agree": 5, "disagree": 0}, "on_each_pair's_order": {"agree": 9, "disagree": 0, "too_close_to_tell": 1}, "mean_difference": -0.002, "mean_absolute_difference_as_percent_of_the_mean_size": 0.6, "mean_absolute_difference_in_changes_between_members_as_percent_of_their_mean_size": 5.4}, "PBEsol+SOC against r²SCAN": {"on_each_member's_sign": {"agree": 5, "disagree": 0}, "on_each_pair's_order": {"agree": 9, "disagree": 0, "too_close_to_tell": 1}, "mean_difference": 0.0046, "mean_absolute_difference_as_percent_of_the_mean_size": 1.2, "mean_absolute_difference_in_changes_between_members_as_percent_of_their_mean_size": 14.1}}}, {"quantity": "the ballistic conductance per area along [110], in 1/(fΩ m²)", "methods_and_checks": ["Plane-wave DFT in VASP, for perfect, free-standing cuts through the crystal, relaxed in r²SCAN in their shortest repeat, and scaled to each other method's lattice. PBEsol+SOC has spin–orbit coupling. Sizes are nominal. The ballistic conductance counts the open channels at 300 K, and isn't a resistivity. It hasn't been checked against measurements."], "members": [{"member": "1.08 nm, of Al8Zr2", "r²SCAN": 0.559, "PBEsol": 0.572, "RPBE": 0.56, "PBEsol+SOC": 0.57}, {"member": "1.94 nm, of Al14Zr4", "r²SCAN": 0.513, "PBEsol": 0.522, "RPBE": 0.515, "PBEsol+SOC": 0.513}, {"member": "2.80 nm, of Al20Zr6", "r²SCAN": 0.45, "PBEsol": 0.459, "RPBE": 0.452, "PBEsol+SOC": 0.456}, {"member": "3.66 nm, of Al26Zr8", "r²SCAN": 0.445, "PBEsol": 0.448, "RPBE": 0.441, "PBEsol+SOC": 0.446}, {"member": "5.38 nm, of Al38Zr12", "r²SCAN": 0.429, "PBEsol": 0.435, "RPBE": 0.426, "PBEsol+SOC": 0.432}], "agreement": {"margin": 0.01, "all methods": {"on_each_member's_sign": {"agree": 5, "disagree": 0}, "on_each_pair's_order": {"agree": 9, "disagree": 0, "too_close_to_tell": 1}}, "PBEsol against r²SCAN": {"on_each_member's_sign": {"agree": 5, "disagree": 0}, "on_each_pair's_order": {"agree": 9, "disagree": 0, "too_close_to_tell": 1}, "mean_difference": 0.008, "mean_absolute_difference_as_percent_of_the_mean_size": 1.7, "mean_absolute_difference_in_changes_between_members_as_percent_of_their_mean_size": 7.0}, "RPBE against r²SCAN": {"on_each_member's_sign": {"agree": 5, "disagree": 0}, "on_each_pair's_order": {"agree": 9, "disagree": 0, "too_close_to_tell": 1}, "mean_difference": -0.0004, "mean_absolute_difference_as_percent_of_the_mean_size": 0.5, "mean_absolute_difference_in_changes_between_members_as_percent_of_their_mean_size": 5.2}, "PBEsol+SOC against r²SCAN": {"on_each_member's_sign": {"agree": 5, "disagree": 0}, "on_each_pair's_order": {"agree": 9, "disagree": 0, "too_close_to_tell": 1}, "mean_difference": 0.0042, "mean_absolute_difference_as_percent_of_the_mean_size": 0.9, "mean_absolute_difference_in_changes_between_members_as_percent_of_their_mean_size": 8.2}}}, {"quantity": "the excess energy over the bulk and any surplus element, for the nominal surface, as a mean of both faces, in J/m²", "methods_and_checks": ["Plane-wave DFT in VASP, for perfect, free-standing cuts through the crystal, relaxed in r²SCAN in their shortest repeat, and scaled to each other method's lattice. PBEsol+SOC has spin–orbit coupling. Sizes are nominal. The ballistic conductance counts the open channels at 300 K, and isn't a resistivity. It hasn't been checked against measurements."], "members": [{"member": "1.08 nm, of Al8Zr2", "r²SCAN": 1.4, "PBEsol": 1.42, "RPBE": 1.19}, {"member": "1.94 nm, of Al14Zr4", "r²SCAN": 1.42, "PBEsol": 1.43, "RPBE": 1.21}, {"member": "2.80 nm, of Al20Zr6", "r²SCAN": 1.42, "PBEsol": 1.43, "RPBE": 1.21}, {"member": "3.66 nm, of Al26Zr8", "r²SCAN": 1.42, "PBEsol": 1.43, "RPBE": 1.21}, {"member": "5.38 nm, of Al38Zr12", "r²SCAN": 1.42, "PBEsol": 1.43, "RPBE": 1.2}], "agreement": {"margin": 0.03, "all methods": {"on_each_member's_sign": {"agree": 5, "disagree": 0}, "on_each_pair's_order": {"agree": 0, "disagree": 0, "too_close_to_tell": 10}}, "PBEsol against r²SCAN": {"on_each_member's_sign": {"agree": 5, "disagree": 0}, "on_each_pair's_order": {"agree": 0, "disagree": 0, "too_close_to_tell": 10}, "mean_difference": 0.012, "mean_absolute_difference_as_percent_of_the_mean_size": 0.8, "mean_absolute_difference_in_changes_between_members_as_percent_of_their_mean_size": null}, "RPBE against r²SCAN": {"on_each_member's_sign": {"agree": 5, "disagree": 0}, "on_each_pair's_order": {"agree": 0, "disagree": 0, "too_close_to_tell": 10}, "mean_difference": -0.212, "mean_absolute_difference_as_percent_of_the_mean_size": 15.0, "mean_absolute_difference_in_changes_between_members_as_percent_of_their_mean_size": null}}}]}